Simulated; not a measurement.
{"property": "nucleation of a metal on a surface: a small cluster, flat against heaped", "metal": "Fe", "atoms": 2, "substrate": "β-Si₃N₄(10-10) with 4.5 NH₂ and 4.5 NH per nm²", "series": ["Fe clusters on β-Si₃N₄(10-10) with 4.5 NH₂ and 4.5 NH per nm², by the number of atoms", "Clusters of 2 atoms on β-Si₃N₄(10-10) with 4.5 NH₂ and 4.5 NH per nm², by the metal", "Clusters of 2 Fe atoms, by the substrate"], "slab": "The slab was cut from the bulk crystal, with six planes of Si. Its lowest layers are held at the bulk's places, and their cut bonds are capped with H. Its top was annealed with the learned potential PET-MAD-S 1.6, and r²SCAN+rVV10 then chose among several forms. Its cell has 120 atoms.", "method": "Plane-wave PAW DFT, with a dipole correction, a 2×2 k-mesh and 0.03 eV of Gaussian smearing, from which the energies are extrapolated to none. r²SCAN+rVV10 (cutoff 510 eV) chose the structures. PBEsol (510 eV) and rev-vdW-DF2 (510 eV) relaxed those again wherever they give a value, with no wider search. All are on r²SCAN+rVV10's lattice. HSE06+D3(BJ) (510 eV) gives single points on r²SCAN+rVV10's structures. In the DFT code each final energy had a search for lower electronic states with collinear spins, which doesn't try every magnetic order. There is no spin–orbit, zero-point or thermal term, and no vibrations were calculated. The free atom is in each method's lowest state, which needn't be the real atom's.", "search": "The learned potentials PET-MAD-S v1.6.0 and PET-OMat-S v1.0.0 (with D3) and a third one relaxed 350 random, grown and altered starts, and any that split or came within 4.3 Å of its periodic image was dropped. r²SCAN+rVV10 at 450 eV on a 1×1 k-mesh shifted off Γ began to relax 16 of their low structures, and went on with 8, of which 4 had the full settings. A potential also chose some of the relaxations' steps, but every structure here ends on DFT's own forces (at most 0.06 eV/Å, or 0.08 in the other relaxed methods).", "definitions": "A cluster is heaped if an atom sits on top of others, or stands over 1.2 Å above one and clearly further from the slab, so an upright one counts. Any other is called flat, and can be tilted, puckered or even three-dimensional. Either may be a saddle. One under which a bond of the slab has parted counts apart, as reacted. Reactions, alloying and defects weren't searched for. But for their difference, the energies are of the lower of flat and heaped, and a positive binding is a gain.", "known_errors": "This method missed our own marks against measurements. In r²SCAN+rVV10, dimers' binding on metals had a median error of 47% (0.09 eV; always guessing the measured median gives 34%), too strong in 6 of 14, with the right sign in 10 of 11 changes over 0.1 eV. Lone atoms' binding, nearly all on metals, had a median error of 26% (0.53 eV; always guessing the measured median gives 15%), too strong in 21 of 26, with the right sign in 48 of 62 changes over 0.1 eV. Whether the flat cluster of six is the lower gave the observed wetting in 50 of 59 pairs, and wrongly said 'wets' in 9 and 'does not wet' in 0, while guessing that metals alone are wetted gets 50. No nitride, silica or passivated face was among these. A search of twice the effort from another seed, on 25 random pairs of this sort, ended over 0.1 eV lower for 8 of 129 structures and as much higher for 1 (by at most 1.2 eV, or 11% of that one's binding against free atoms). It found 6 forms that the first hadn't, and missed 3. With a denser mesh (and a metal one layer thicker) or a wider sheet, the binding per atom of 12 clusters of four against free atoms moved by at most 0.09 eV (2%). Heaped less flat moved by at most 0.11 eV (10% of its mean size), but for one case whose new search missed the lowest heap, by 2.0 eV.", "doubts": ["Some of these results are doubtful; see the notes after them."], "note": "Its flat form's atoms differ in height by 0.8 Å, so that form isn't a level layer. Its heaped form reaches 1.2 Å deeper than the flat one, into the surface or a hollow of it, and so isn't a mound on top.", "energies_eV": {"heaped less flat, for the whole cluster (positive if flat is lower)": {"r²SCAN+rVV10": 0.04, "PBEsol": 0.07, "rev-vdW-DF2": 0.06, "HSE06+D3(BJ)": 0.03}, "binding per atom, against lone adatoms": {"r²SCAN+rVV10": 0.47, "PBEsol": 1.18, "rev-vdW-DF2": 0.97, "HSE06+D3(BJ)": 0.13}, "binding of the last atom, against a lone adatom": {"r²SCAN+rVV10": 0.94, "PBEsol": 2.36, "rev-vdW-DF2": 1.93, "HSE06+D3(BJ)": 0.26}, "energy per atom over the bulk metal": {"r²SCAN+rVV10": 3.15, "PBEsol": 3.29, "rev-vdW-DF2": 2.96}, "binding per atom, against free atoms": {"r²SCAN+rVV10": 1.74, "PBEsol": 2.36, "rev-vdW-DF2": 2.07, "HSE06+D3(BJ)": 1.14}}, "agreement_on_the_sign": {"heaped less flat, for the whole cluster (positive if flat is lower)": "too close to tell, as a value is within 0.05 eV of zero", "binding per atom, against lone adatoms": "all 4 methods agree"}, "structures_in_r²SCAN+rVV10": {"surface_cell_ang": [[11.56, 0.0], [-1.57, 11.45]], "flat": {"shape": "a line", "raised_atoms": 0, "distances_between_neighbours_ang": [2.11], "each_atom's_nearest_in_the_slab_ang": ["H 2.68", "N 2.12, N 2.12"], "heights_over_the_clean_slab's_highest_atom_but_H_ang": [1.35, 0.54], "largest_move_of_a_slab_atom_but_H_ang": 0.2, "bader_charge_e": 0.01, "atoms'_Hirshfeld_moments_muB": [3.3, 2.7], "moment_of_the_cell_muB": 6.0, "highest_filled_and_lowest_empty_level_on_the_mesh_from_the_vacuum_eV": [-2.56, -1.56], "binding_within_the_cluster_lifted_off_and_frozen_eV": 1.73, "binding_of_that_frozen_cluster_to_the_slab_eV": 1.75, "distance_to_its_periodic_image_ang": 10.2, "atoms_from_its_middle_ang": ["Fe -0.50 -0.83 0.40", "Fe 0.50 0.83 -0.40"], "nearest_slab_atoms_ang": ["N 2.54 1.12 -0.91", "N 0.30 2.88 -0.93", "H 0.99 3.40 -0.39", "H 2.87 1.97 -0.46", "H -1.05 -0.95 -2.22", "H -0.61 3.26 -0.64", "H 3.16 0.36 -0.60", "Si 2.66 1.24 -2.67", "Si 0.45 3.14 -2.67", "N 1.60 0.08 -3.37", "N -0.60 1.99 -3.38"]}, "heaped": {"shape": "a line", "raised_atoms": 1, "distances_between_neighbours_ang": [2.07], "each_atom's_nearest_in_the_slab_ang": ["N 2.12, N 2.16", "H 2.95, H 3.16"], "heights_over_the_clean_slab's_highest_atom_but_H_ang": [-0.66, 1.41], "largest_move_of_a_slab_atom_but_H_ang": 0.15, "bader_charge_e": 0.02, "atoms'_Hirshfeld_moments_muB": [2.7, 3.4], "moment_of_the_cell_muB": 6.0, "highest_filled_and_lowest_empty_level_on_the_mesh_from_the_vacuum_eV": [-2.51, -1.47], "binding_within_the_cluster_lifted_off_and_frozen_eV": 1.68, "binding_of_that_frozen_cluster_to_the_slab_eV": 1.75, "distance_to_its_periodic_image_ang": 11.6, "atoms_from_its_middle_ang": ["Fe -0.02 0.02 -1.03", "Fe 0.02 -0.02 1.03"], "nearest_slab_atoms_ang": ["N -1.03 1.05 -2.60", "N 1.17 -0.88 -2.59", "H -1.71 1.54 -2.01", "H 1.74 -1.46 -1.98", "H -1.60 -2.31 0.09", "N 1.65 1.91 -2.82", "H 1.68 2.44 -0.04", "Si 0.03 2.27 -3.27", "Si 2.22 0.34 -3.28", "Si -1.95 -0.04 -3.63", "Si 0.25 -1.96 -3.63"]}}, "states_in_HSE06+D3(BJ)": {"flat": {"moment_of_the_cell_muB": 6.0, "highest_filled_and_lowest_empty_level_on_the_mesh_from_the_vacuum_eV": [-2.87, -1.32]}, "heaped": {"moment_of_the_cell_muB": 6.0, "highest_filled_and_lowest_empty_level_on_the_mesh_from_the_vacuum_eV": [-3.11, -1.18]}, "clean slab": {"band_edges_from_the_vacuum_on_a_2x2_mesh_through_Gamma_eV": [-5.44, -0.76]}, "D3's_part_of_heaped_less_flat_which_can_jump_with_coordination_eV": -0.14}, "lone_adatom": {"binding_against_the_free_atom_eV": {"r²SCAN+rVV10": 1.27, "PBEsol": 1.18, "rev-vdW-DF2": 1.1, "HSE06+D3(BJ)": 1.01}, "in_r²SCAN+rVV10": {"each_atom's_nearest_in_the_slab_ang": ["N 2.07"], "heights_over_the_clean_slab's_highest_atom_but_H_ang": [0.84], "largest_move_of_a_slab_atom_but_H_ang": 0.3, "bader_charge_e": 0.0, "atoms'_Hirshfeld_moments_muB": [3.9], "moment_of_the_cell_muB": 4.0, "highest_filled_and_lowest_empty_level_on_the_mesh_from_the_vacuum_eV": [-3.53, -1.5]}}, "free_atom's_unpaired_electrons": {"r²SCAN+rVV10": 4.0, "PBEsol": 4.0, "rev-vdW-DF2": 4.0, "HSE06+D3(BJ)": 4.0}, "bulk_metal_cohesive_energy_eV": {"r²SCAN+rVV10": 4.88, "PBEsol": 5.66, "rev-vdW-DF2": 5.03}, "clean_slab_in_r²SCAN+rVV10": {"band_edges_from_the_vacuum_on_a_2x2_mesh_through_Gamma_eV": [-4.8, -0.71]}, "notes_on_the_results": {"doubts": ["Under the lone adatom, a slab atom over 4.5 Å away moved by 1.3 Å, so its energy may include a change of the surface itself.", "Under the heaped cluster, a slab atom over 4.5 Å away moved by 0.9 Å, so its energy may include a change of the surface itself.", "An atom of the heaped cluster lies 0.7 Å below the slab's highest atom but H, and so in the surface or a hollow of it.", "With 1 Fe a reacted structure lies lower in r²SCAN+rVV10, so the intact ones that the energies use are only metastable.", "The program questioned the state or energy of the flat cluster in HSE06+D3(BJ) (lost_charge_order)."]}, "run_times": ["relaxations with a learned potential, and not DFT, 6 runs (121 to 122 atoms): 1 to 22 s each on one shared H100.", "search for a cluster's structures on the learned potential PET-MAD-S v1.6.0, 2 runs (121 to 122 atoms): 543 to 1,196 s each on 8 vCPUs (AMD EPYC, Intel Xeon).", "search for a cluster's structures on the learned potential PET-OMat-S v1.0.0, 2 runs (121 to 122 atoms): 628 to 1,229 s each on 8 vCPUs (AMD EPYC).", "r²SCAN+rVV10 points of a first look at a cluster, in the DFT code, 10 runs (121 to 122 atoms): 12 to 38 s each on one H100.", "r²SCAN+rVV10 points of a first look at a cluster (first steps chosen on PET-MAD-S v1.6.0, corrected to them), in the DFT code, 8 runs (121 to 122 atoms): 22 to 30 s each on one H100.", "r²SCAN+rVV10 points of a first look at a cluster (first steps chosen on PET-OMat-S v1.0.0, corrected to them), in the DFT code, 7 runs (121 to 122 atoms): 20 to 28 s each on one H100.", "r²SCAN+rVV10 points that relax a cluster, in the DFT code, 6 runs (121 to 122 atoms): 14 to 89 s each on one H100.", "r²SCAN+rVV10 points that relax a cluster (first steps chosen on PET-OMat-S v1.0.0, corrected to them), in the DFT code, 2 runs (122 atoms): 25 to 36 s each on one H100.", "r²SCAN+rVV10 points that relax a cluster (first steps chosen on PET-MAD-S v1.6.0, corrected to them), in the DFT code, 3 runs (121 to 122 atoms): 27 to 38 s each on one H100.", "r²SCAN+rVV10 points that relax a cluster, with the search for lower states, in the DFT code, 4 runs (121 to 122 atoms): 39 to 49 s each on one H100.", "r²SCAN+rVV10 points that relax a cluster, with the search for lower states (first steps chosen on PET-MAD-S v1.6.0, corrected to them), in the DFT code, 2 runs (121 to 122 atoms): 27 to 69 s each on one H100.", "PBEsol points that relax a cluster, with the search for lower states, in the DFT code, 2 runs (121 to 122 atoms): 34 to 48 s each on one H100.", "rev-vdW-DF2 points that relax a cluster, with the search for lower states, in the DFT code, 2 runs (121 to 122 atoms): 41 to 50 s each on one H100.", "HSE06+D3(BJ) single point of a cluster on its slab, with the search for lower states, in the DFT code, 3 runs (121 to 122 atoms): 87 to 213 s each on one H100.", "r²SCAN+rVV10 single points of a cluster lifted off its slab, with the search for lower states, in the DFT code, 2 runs (2 atoms): 17 to 18 s each on one H100.", "PBEsol points that relax a cluster, with the search for lower states (first steps chosen on PET-MAD-S v1.6.0, corrected to them), in the DFT code (122 atoms): 51 s on one H100.", "rev-vdW-DF2 points that relax a cluster, with the search for lower states (first steps chosen on PET-MAD-S v1.6.0, corrected to them), in the DFT code (122 atoms): 69 s on one H100.", "r²SCAN+rVV10 relaxation of a clean slab (120 atoms): 208 s on 16 vCPUs (Intel Xeon).", "test of whether clusters break a slab's bonds, on the learned potential PET-MAD-S v1.6.0 (124 atoms): 453 s on 4 vCPUs (Intel Xeon).", "test of whether clusters break a slab's bonds, on the learned potential PET-OMat-S v1.0.0 (124 atoms): 296 s on 4 vCPUs (AMD EPYC).", "drawing of a cluster's random starts, 14 runs (121 to 126 atoms): 2 to 4 s each on 4 vCPUs (AMD EPYC).", "PBEsol relaxation of a clean slab, 2 runs (120 atoms): 81 to 234 s each on 16 vCPUs (Intel Xeon).", "rev-vdW-DF2 relaxation of a clean slab, 2 runs (120 atoms): 147 to 148 s each on 16 vCPUs (AMD EPYC, Intel Xeon).", "r²SCAN+rVV10 single point of a clean slab, with the search for lower states, in the DFT code (120 atoms): 169 s on 16 vCPUs (Intel Xeon).", "r²SCAN+rVV10 states of a free atom in the DFT code (1 atoms): 74 s on 8 vCPUs (AMD EPYC).", "r²SCAN+rVV10 relaxation of a bulk metal in the DFT code (1 atoms): 10 s on 8 vCPUs (AMD EPYC).", "r²SCAN+rVV10 single point of a clean slab, for its band edges, in the DFT code (120 atoms): 8 s on one H200.", "PBEsol single point of a clean slab, with the search for lower states, in the DFT code (120 atoms): 57 s on 16 vCPUs (AMD EPYC).", "PBEsol states of a free atom in the DFT code (1 atoms): 42 s on 8 vCPUs (AMD EPYC).", "PBEsol relaxation of a bulk metal in the DFT code (1 atoms): 9 s on 8 vCPUs (AMD EPYC).", "rev-vdW-DF2 single point of a clean slab, with the search for lower states, in the DFT code (120 atoms): 72 s on 16 vCPUs (AMD EPYC).", "rev-vdW-DF2 states of a free atom in the DFT code (1 atoms): 270 s on 8 vCPUs (AMD EPYC).", "rev-vdW-DF2 relaxation of a bulk metal in the DFT code (1 atoms): 11 s on 8 vCPUs (AMD EPYC).", "HSE06+D3(BJ) single point of a clean slab, with the search for lower states, in the DFT code (120 atoms): 41 s on one H200.", "HSE06+D3(BJ) states of a free atom in the DFT code (1 atoms): 283 s on 8 vCPUs (Intel Xeon).", "HSE06+D3(BJ) single point of a clean slab, for its band edges, in the DFT code (120 atoms): 10 s on one H200."]}